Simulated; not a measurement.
{"series": "Rh clusters on Si₀.₅Ge₀.₅(100)-(2×1), with one H on each dimer atom", "what_changes": "the number of atoms", "about": "These values are gathered from the members' own records, and the series may have further members that aren't given here. A pair of members is compared in the methods that have both. The methods disagree on it if two put it in opposite orders, each by more than any stated margin, and it's otherwise too close to tell if one is within that margin. Signs are counted likewise. A percentage is null where the mean size is within the margin. Agreement between methods doesn't show that they're right.", "quantities": [{"quantity": "energy per atom over the bulk metal, in eV", "methods_and_checks": ["Slab DFT in our DFT code, on the lowest flat and heaped clusters that a search with learned potentials and DFT found. Each semilocal method relaxed those, and any hybrid's or VASP's values are single points. A positive binding is a gain. One that breaks or much stretches a bond of the slab counts as reacted, and is used only where no other was found, or where most clusters react. A cluster is heaped if an atom sits on top of others, or stands over 1.2 Å above one and clearly further from the slab, so an upright one counts. Any other is called flat, and can be tilted, puckered or even three-dimensional. Either may be a saddle. This method missed our own marks against measurements. In r²SCAN+rVV10, dimers' binding on metals had a median error of 47% (0.09 eV; always guessing the measured median gives 34%), too strong in 6 of 14, with the right sign in 10 of 11 changes over 0.1 eV. Lone atoms' binding, nearly all on metals, had a median error of 26% (0.53 eV; always guessing the measured median gives 15%), too strong in 21 of 26, with the right sign in 48 of 62 changes over 0.1 eV. Whether the flat cluster of six is the lower gave the observed wetting in 50 of 59 pairs, and wrongly said 'wets' in 9 and 'does not wet' in 0, while guessing that metals alone are wetted gets 50. No nitride, silica or passivated face was among these. The search can miss a form's lowest cluster, and the slab, its mesh or a sheet's cell can be too small. A search of twice the effort from another seed, on 25 random pairs whose surface mostly stays intact, ended over 0.1 eV lower for 8 of 129 structures and as much higher for 1 (by at most 1.2 eV, or 11% of that one's binding against free atoms). It found 6 forms that the first hadn't, and missed 3. With a denser mesh (and a metal one layer thicker) or a wider sheet, the binding per atom of 12 clusters of four against free atoms moved by at most 0.09 eV (2%). Heaped less flat moved by at most 0.11 eV (10% of its mean size), but for one case whose new search missed the lowest heap, by 2.0 eV."], "members": [{"member": "2 atoms", "note": "The surface reacts, and a lower structure may well have been missed.", "r²SCAN+rVV10": 1.02, "PBEsol": 0.85, "rev-vdW-DF2": 0.99}, {"member": "3 atoms", "note": "The surface reacts, and a lower structure may well have been missed.", "r²SCAN+rVV10": 0.83, "PBEsol": 0.67, "rev-vdW-DF2": 0.84}], "agreement": {"margin": 0.04, "all methods": {"on_each_member's_sign": {"agree": 2, "disagree": 0}, "on_each_pair's_order": {"agree": 1, "disagree": 0}}, "PBEsol against r²SCAN+rVV10": {"on_each_member's_sign": {"agree": 2, "disagree": 0}, "on_each_pair's_order": {"agree": 1, "disagree": 0}, "mean_difference": -0.165, "mean_absolute_difference_as_percent_of_the_mean_size": 17.8, "mean_absolute_difference_in_changes_between_members_as_percent_of_their_mean_size": 5.3}, "rev-vdW-DF2 against r²SCAN+rVV10": {"on_each_member's_sign": {"agree": 2, "disagree": 0}, "on_each_pair's_order": {"agree": 1, "disagree": 0}, "mean_difference": -0.01, "mean_absolute_difference_as_percent_of_the_mean_size": 2.2, "mean_absolute_difference_in_changes_between_members_as_percent_of_their_mean_size": 21.1}}}]}